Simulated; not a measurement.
{"formula": "Zr2MnZn", "space_group": "P4/mmm", "property": "magnetic ground state among collinear orders", "method": {"name": "r²SCAN", "program": "dft", "known_error": "On metals of V to Ni other than oxides and halides in our tests, it told rightly whether a magnet has a net moment or is an antiferromagnet in 82 of 96, made strong magnets' net moments 14% too large on average, and gave moments to 13 of 22 that have no magnetic order. Its competing phases and elements may have used any of our builds. Put on one zero, their energies agreed within 0.13 meV per atom in nine of ten, but about one magnetic run in fifty ended in another state."}, "notes": ["The moments are spins alone, and a site's is that within a sphere whose radius is about 0.4 of its atom's shortest bond.", "Plain r²SCAN's moments in the antiferromagnetic metals that we tested were about right where the measured ones are large, but 1 to 2 μB too high where those are about 2 μB or less. Plain r²SCAN also gives moments, small or large, to many metals that have no magnetic order."], "caution": "Some of these results are doubtful; see the notes after them.", "values": {"magnetic_order": "antiferromagnetic", "kind_of_order_is_decided_in_this_method": true, "net_moment_μB_per_formula_unit": 0.0, "site_moments_μB": {"Zr": [0.43, -0.43], "Mn": [3.45, -3.45]}, "list_of_orders": [{"order": "parallel spins", "energy_meV_per_magnetic_atom": 0}, {"order": "the ground state's order (spins opposed in none of the Mn–Mn pairs at 3.32 Å and all at 6.76 Å)", "energy_meV_per_magnetic_atom": 2.6}, {"order": "spins opposed in 1/4 of the Mn–Mn pairs at 3.32 Å and none at 6.76 Å", "energy_meV_per_magnetic_atom": 143}, {"order": "spins opposed in half of the Mn–Mn pairs at 3.32 Å and none at 6.76 Å", "energy_meV_per_magnetic_atom": 209}, {"order": "spins opposed in all of the Mn–Mn pairs at 3.32 Å and all at 6.76 Å", "energy_meV_per_magnetic_atom": 354}]}, "structure": {"cell": {"a": 3.273, "c": 6.95}, "sites": [["Zr", "2g", 0, 0, 0.2483], ["Mn", "1c", 0.5, 0.5, 0], ["Zn", "1d", 0.5, 0.5, 0.5]], "relaxed_in": "r²SCAN", "starting_structure": "a guess, made by putting other elements into a known structure and scaling its cell"}, "ground_state": {"method": "r²SCAN", "program": "dft", "energy_above_hull_meV_per_atom": 72}, "notes_on_the_results": {"notes": ["By their coarse meshes of k-points, the list's energies can be several meV off.", "Spins are parallel out to 6.55 Å, and opposed in all of the Mn–Mn pairs at 6.95 Å and in none at 7.32 Å. The spins form alternating (001) layers, 7.0 Å apart.", "This is the lowest state found from eight collinear starts. The list's distances and energies, per Mn, are from rougher runs with fewer k-points, on the structure relaxed from parallel spins. With the two compared states relaxed and with the full k-points, this state lies 8.0 meV per Mn below parallel spins. The list leaves out further states, from +212 up.", "This order ends lower than in the list, after a relaxation that strains the crystal by up to 2.7%."]}}